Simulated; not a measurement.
{"material": "I4/mmm Hf₃Te₂(001) on F-43m InSb(110)", "family": "metals on semiconductors and insulators", "design": {"substrate": "InSb", "film": "Hf3Te2", "fit": 1}, "method": "One abrupt interface between two stoichiometric slabs in vacuum, at 0 K, with the film strained to the substrate. Indices are on the axes of each space group's standard setting. Each crystal was relaxed beforehand in r²SCAN+rVV10 in VASP. The learned potential PET-MAD ranked its faces and endings, and with D3 chose the arrangement, and but for magnetic metals and some other magnets set the film's thinning and inner displacements and each slab's far face, which DFT holds as they are. r²SCAN+rVV10 in our DFT code (PAW, 480 eV, dipole correction) relaxed up to 6 Å on each side of the interface, and the same atoms of each slab alone, for up to three pairs of endings. The values are those of the pair with the highest work of separation less the cost of its two cuts, which is the potential's less what the bare slabs gain in DFT. Band edges are those of the unstrained bulk crystals in HSE06, plus any spin–orbit shift from r²SCAN in VASP, lined up by the atoms' potentials in each slab's middle, and followed to the interface along any field there.", "check_against_measurements": {"summary": "The barriers were compared with published measurements on 249 pairs, whatever face was measured and with a pair's two barriers related by its measured gap, and were 0.45 eV off for electrons and 0.53 for holes (root mean square), with the largest misses on wide gaps. Their differences between two substrates under one metal beat predicting none, though for electrons only narrowly without the gaps of over 5 eV, but those between two metals on one substrate didn't: they were 0.44 eV off against 0.38, though 70% of those measured at 0.2 eV or more had the right sign. The works were compared with those of 62 pairs, mostly from liquid drops on ceramics or glass and then raised by 28% (the median by which the solid metals' calculated surface energies exceed their liquids' measured surface tensions), and were 0.76 J/m² too high on average, most of all on nitrides, SiC and diamond, and their differences were worse than predicting none (1.04 against 0.54 J/m²). The dipole is unchecked. Where two metals' barriers were calculated to differ by 0.65 eV or more, the measured difference was typically a third of that, so a ranking of metals is the calculation's, and may not hold in real contacts. The 25 electron barriers that were calculated at 0.6 eV or less, with 1.5 eV or more for holes, were 0.5 eV too low on average. About a fifth of the library was added after this comparison: most of its magnets, ordered alloys and semimetals, every crystal of over 24 atoms, and those with Pr, Nd or a noble gas. Eleven electron barriers with those metals, seven of them Cr's, were then 0.77 eV off, or 0.43 without Cr on BN, which was 2.2 eV too low. Three more were stopped unfinished.", "properties": {"electron barrier": {"bar": "missed, with an error in a change of substrate of 0.63 eV, against a bar of 0.40 and 1.31 for predicting no change", "least_change_taken_as_resolved": "0.65 eV"}, "hole barrier": {"bar": "missed, with an error in a change of substrate of 0.80 eV, against a bar of 0.40 and 1.71 for predicting no change", "least_change_taken_as_resolved": "0.8 eV"}}, "failed": {"a barrier's change between two metals on one substrate": "an error of 0.44 eV, against a bar of 0.40 and 0.38 for predicting no change", "work of separation": "an error in a change of 1.04 J/m², against a bar of 0.45 and 0.54 for predicting no change"}}, "warnings": ["Nothing tests how far the two crystals would react in time, or whether this interface could be grown. Other faces, endings or oxygen contents can give very different values."], "caution": "Some of these results are doubtful; see the notes after them.", "substrate": {"formula": "InSb", "space_group": "F-43m", "lattice_lengths_A": [6.528, 6.528, 6.528], "face": "(110)", "cells_in_the_ending": 1, "outer_planes_before_relaxing": "InSb, InSb at 2.3 Å", "on_the_relaxed_bare_face": "each element's outermost atom lies at a depth of 0.0 Å for Sb and 0.8 Å for In", "hse06_gap_eV": 0.09, "r2scan_rvv10_gap_without_spin_orbit_coupling_eV": 0.09, "spin_orbit_coupling_included": true, "bare_ionisation_energy_eV": 4.59, "bare_electron_affinity_eV": 4.5}, "film": {"formula": "Hf3Te2", "space_group": "I4/mmm", "lattice_lengths_A": [3.68, 3.68, 18.276], "face": "(001)", "cells_in_the_ending": 1, "outer_planes_before_relaxing": "Te, Hf at 1.3 Å", "on_the_relaxed_bare_face": "each element's outermost atom lies at a depth of 0.0 Å for Te and 1.3 Å for Hf", "note": "The lattice lengths are the unstrained crystal's, and the bare levels the strained film's.", "bare_work_function_eV": 4.09}, "fit": "9 cells of Hf₃Te₂(001) on 4 of InSb(110), with [3-10] along [1-1-1], in 120.5 Å² and 170 atoms; the film is strained by +2.4% and −3.5% in the plane and +0.5% along its normal", "values": {"electron_barrier_eV": -0.22, "hole_barrier_eV": 0.31, "work_of_separation_J_per_m2": 0.26, "shortest_distance_across_A": 3.72, "interface_dipole_eV": -0.19}, "standard_errors": {"electron_barrier_eV": 0.22, "hole_barrier_eV": 0.22, "interface_dipole_eV": 0.22}, "definitions": {"electron_barrier_eV": "The substrate's conduction edge less the Fermi level.", "hole_barrier_eV": "The Fermi level less the substrate's valence edge.", "work_of_separation_J_per_m2": "The energy to part the interface into two relaxed slabs, with the film still strained.", "shortest_distance_across_A": "The shortest distance between an atom of the substrate and one of the film.", "interface_dipole_eV": "How far joining raises the film's levels against the substrate's, from where a common vacuum level puts them.", "standard_errors": "Rough allowances for tied endings, a field in a slab, charge in r²SCAN's bands or a semimetal's gap on the k-mesh. They aren't statistical, and leave out the method's own error."}, "search": ["the learned potential PET-MAD, with D3's dispersion, relaxed 32 placings, and has a work of separation of 0.26 J/m² for this one", "InSb ends, before relaxing and in one cell of its face, in InSb, InSb at 2.3 Å", "Hf₃Te₂ ends, before relaxing and in one cell of its face, in Te, Hf at 1.3 Å"], "other_endings": [], "bonding": "shortest distance across 3.72 Å (Te–Sb, the film's atom first); contacts within 1.17 times their covalent radii and 0.7 Å of both atoms' shortest: none", "structure": {"cell_A": [[9.231, 6.528, 0.0], [-9.231, 6.528, 0.0], [0.0, 0.0, 53.76]], "symbols": "In Sb In Sb In Sb In Sb In Sb In Sb In Sb In Sb In Sb In Sb In Sb In Sb In Sb In Sb In Sb In Sb In Sb In Sb In Sb In Sb In Sb In Sb In Sb In Sb In Sb In Sb In Sb In Sb In Sb In Sb In Sb In Sb In Sb In Sb In Sb In Sb In Sb In Sb In Sb In Sb Te Hf Hf Hf Te Te Hf Hf Hf Te Te Hf Hf Hf Te Te Hf Hf Hf Te Te Hf Hf Hf Te Te Hf Hf Hf Te Te Hf Hf Hf Te Te Hf Hf Hf Te Te Hf Hf Hf Te Te Hf Hf Hf Te Te Hf Hf Hf Te Te Hf Hf Hf Te Te Hf Hf Hf Te Te Hf Hf Hf Te Te Hf Hf Hf Te Te Hf Hf Hf Te Te Hf Hf Hf Te Te Hf Hf Hf Te", "substrate_atoms": 80, "positions_from_the_learned_potential_A": [[-2.31, 10.26, 7.88], [4.62, 5.1, 7.06], [-4.61, 6.47, 9.57], [-2.3, 8.11, 9.66], [-2.31, 9.79, 11.93], [4.62, 4.9, 11.93], [-4.62, 6.53, 14.24], [-2.31, 8.16, 14.24], [-2.31, 9.79, 16.55], [4.62, 4.9, 16.55], [-4.62, 6.53, 18.86], [-2.31, 8.16, 18.86], [-2.31, 9.79, 21.17], [4.62, 4.9, 21.17], [-4.62, 6.53, 23.47], [-2.31, 8.16, 23.47], [-2.32, 9.72, 25.85], [4.6, 4.83, 25.75], [-4.62, 6.96, 27.57], [-2.31, 8.35, 28.35], [2.3, 3.73, 7.88], [0.0, 5.1, 7.06], [0.01, 13.0, 9.57], [-6.92, 8.11, 9.66], [2.31, 3.26, 11.93], [0.0, 4.9, 11.93], [0.0, 0.0, 14.24], [2.31, 1.63, 14.24], [2.31, 3.26, 16.55], [0.0, 4.9, 16.55], [0.0, 0.0, 18.86], [-6.92, 8.16, 18.86], [2.31, 3.26, 21.17], [0.0, 4.9, 21.17], [0.0, 0.0, 23.47], [2.31, 1.63, 23.47], [2.29, 3.18, 25.86], [-0.01, 4.85, 25.76], [0.0, 0.41, 27.53], [2.3, 1.78, 28.34], [2.3, 10.26, 7.88], [0.0, 11.63, 7.06], [0.01, 6.47, 9.57], [2.31, 8.11, 9.66], [2.31, 9.79, 11.93], [0.0, 11.42, 11.93], [0.0, 6.53, 14.24], [2.31, 8.16, 14.24], [2.31, 9.79, 16.55], [0.0, 11.42, 16.55], [0.0, 6.53, 18.86], [2.31, 8.16, 18.86], [2.31, 9.79, 21.17], [0.0, 11.42, 21.17], [0.0, 6.53, 23.47], [2.31, 8.16, 23.47], [2.31, 9.74, 25.82], [-0.01, 11.35, 25.73], [-0.01, 6.97, 27.57], [2.31, 8.37, 28.3], [-2.31, 3.73, 7.88], [-4.62, 5.1, 7.06], [4.62, 6.47, 9.57], [6.93, 8.11, 9.66], [-2.31, 3.26, 11.93], [-4.62, 4.9, 11.93], [4.62, 6.53, 14.24], [-2.31, 1.63, 14.24], [-2.31, 3.26, 16.55], [-4.62, 4.9, 16.55], [4.62, 6.53, 18.86], [6.92, 8.16, 18.86], [-2.31, 3.26, 21.17], [-4.62, 4.9, 21.17], [4.62, 6.53, 23.47], [-2.31, 1.63, 23.47], [-2.31, 3.2, 25.83], [-4.62, 4.85, 25.75], [4.59, 6.94, 27.56], [-2.31, 1.78, 28.28], [1.09, 6.4, 46.7], [3.66, 6.76, 45.37], [1.09, 6.4, 43.68], [3.66, 6.76, 41.97], [1.09, 6.4, 40.65], [3.66, 6.76, 37.55], [1.09, 6.4, 36.23], [3.67, 6.77, 34.52], [1.09, 6.4, 32.83], [-1.47, 6.03, 31.49], [-0.96, 3.5, 46.7], [1.61, 3.86, 45.37], [-0.96, 3.5, 43.68], [1.61, 3.86, 41.97], [-0.96, 3.5, 40.65], [1.6, 3.86, 37.55], [-0.96, 3.5, 36.23], [1.6, 3.86, 34.53], [-0.96, 3.5, 32.83], [-3.53, 3.14, 31.52], [6.22, 7.12, 46.7], [-0.45, 0.96, 45.37], [6.22, 7.12, 43.68], [-0.44, 0.96, 41.97], [6.22, 7.12, 40.65], [-0.45, 0.96, 37.55], [6.22, 7.13, 36.23], [-0.45, 0.95, 34.53], [6.22, 7.13, 32.82], [3.66, 6.75, 31.5], [-1.98, 8.57, 46.7], [0.58, 8.94, 45.37], [-1.98, 8.57, 43.68], [0.58, 8.94, 41.97], [-1.99, 8.58, 40.65], [0.58, 8.94, 37.55], [-1.99, 8.58, 36.23], [0.57, 8.94, 34.53], [-1.99, 8.57, 32.83], [-4.56, 8.22, 31.51], [-4.04, 5.67, 46.7], [-1.47, 6.04, 45.37], [-4.03, 5.67, 43.68], [-1.47, 6.04, 41.97], [-4.04, 5.67, 40.65], [-1.47, 6.04, 37.55], [-4.04, 5.67, 36.23], [-1.47, 6.04, 34.52], [-4.04, 5.67, 32.82], [-6.6, 5.31, 31.48], [3.14, 9.3, 46.7], [-3.52, 3.13, 45.37], [3.15, 9.3, 43.68], [-3.52, 3.14, 41.97], [3.14, 9.3, 40.65], [-3.52, 3.14, 37.55], [3.14, 9.3, 36.23], [-3.53, 3.13, 34.53], [3.14, 9.3, 32.82], [0.57, 8.94, 31.51], [4.17, 4.22, 46.7], [-2.5, 11.11, 45.37], [4.17, 4.22, 43.68], [-2.5, 11.11, 41.97], [4.17, 4.22, 40.65], [-2.5, 11.11, 37.55], [4.17, 4.22, 36.23], [-2.49, 11.12, 34.52], [4.17, 4.22, 32.83], [1.6, 3.87, 31.51], [-7.11, 7.85, 46.7], [-4.55, 8.21, 45.37], [-7.11, 7.85, 43.68], [-4.55, 8.21, 41.97], [-7.11, 7.85, 40.65], [-4.55, 8.21, 37.55], [-7.11, 7.85, 36.23], [-4.55, 8.2, 34.53], [-7.12, 7.85, 32.83], [-0.44, 0.96, 31.5], [0.07, 11.47, 46.7], [-6.6, 5.31, 45.37], [0.07, 11.47, 43.68], [-6.6, 5.31, 41.97], [0.07, 11.48, 40.65], [-6.6, 5.31, 37.55], [0.07, 11.48, 36.23], [-6.6, 5.31, 34.52], [0.06, 11.48, 32.81], [-2.5, 11.12, 31.49]], "relaxed_positions_A": [[-2.31, 10.26, 7.88], [4.62, 5.1, 7.06], [-4.61, 6.47, 9.57], [-2.3, 8.11, 9.66], [-2.31, 9.79, 11.93], [4.62, 4.9, 11.93], [-4.62, 6.53, 14.24], [-2.31, 8.16, 14.24], [-2.31, 9.79, 16.55], [4.62, 4.9, 16.55], [-4.62, 6.53, 18.86], [-2.31, 8.16, 18.86], [-2.31, 9.79, 21.17], [4.62, 4.9, 21.17], [-4.62, 6.53, 23.47], [-2.31, 8.16, 23.47], [-2.31, 9.71, 25.85], [4.61, 4.82, 25.74], [-4.59, 6.96, 27.58], [-2.29, 8.37, 28.36], [2.3, 3.73, 7.88], [0.0, 5.1, 7.06], [0.01, 13.0, 9.57], [-6.92, 8.11, 9.66], [2.31, 3.26, 11.93], [0.0, 4.9, 11.93], [0.0, 0.0, 14.24], [2.31, 1.63, 14.24], [2.31, 3.26, 16.55], [0.0, 4.9, 16.55], [0.0, 0.0, 18.86], [-6.92, 8.16, 18.86], [2.31, 3.26, 21.17], [0.0, 4.9, 21.17], [0.0, 0.0, 23.47], [2.31, 1.63, 23.47], [2.3, 3.18, 25.86], [0.01, 4.85, 25.76], [0.01, 0.41, 27.52], [2.31, 1.8, 28.34], [2.3, 10.26, 7.88], [0.0, 11.63, 7.06], [0.01, 6.47, 9.57], [2.31, 8.11, 9.66], [2.31, 9.79, 11.93], [0.0, 11.42, 11.93], [0.0, 6.53, 14.24], [2.31, 8.16, 14.24], [2.31, 9.79, 16.55], [0.0, 11.42, 16.55], [0.0, 6.53, 18.86], [2.31, 8.16, 18.86], [2.31, 9.79, 21.17], [0.0, 11.42, 21.17], [0.0, 6.53, 23.47], [2.31, 8.16, 23.47], [2.32, 9.73, 25.82], [-0.0, 11.34, 25.72], [0.02, 6.98, 27.58], [2.35, 8.4, 28.31], [-2.31, 3.73, 7.88], [-4.62, 5.1, 7.06], [4.62, 6.47, 9.57], [6.93, 8.11, 9.66], [-2.31, 3.26, 11.93], [-4.62, 4.9, 11.93], [4.62, 6.53, 14.24], [-2.31, 1.63, 14.24], [-2.31, 3.26, 16.55], [-4.62, 4.9, 16.55], [4.62, 6.53, 18.86], [6.92, 8.16, 18.86], [-2.31, 3.26, 21.17], [-4.62, 4.9, 21.17], [4.62, 6.53, 23.47], [-2.31, 1.63, 23.47], [-2.3, 3.21, 25.83], [-4.61, 4.85, 25.75], [4.63, 6.97, 27.53], [-2.28, 1.82, 28.29], [1.08, 6.4, 46.74], [3.64, 6.77, 45.41], [1.08, 6.4, 43.72], [3.65, 6.77, 42.02], [1.08, 6.41, 40.69], [3.64, 6.77, 37.59], [1.08, 6.41, 36.27], [3.65, 6.77, 34.56], [1.08, 6.41, 32.85], [-1.48, 6.04, 31.5], [-0.97, 3.5, 46.74], [1.59, 3.87, 45.41], [-0.97, 3.5, 43.72], [1.59, 3.87, 42.02], [-0.97, 3.5, 40.69], [1.59, 3.87, 37.59], [-0.97, 3.51, 36.27], [1.59, 3.87, 34.56], [-0.97, 3.5, 32.85], [-3.54, 3.14, 31.53], [6.21, 7.13, 46.74], [-0.46, 0.96, 45.41], [6.21, 7.13, 43.72], [-0.46, 0.97, 42.02], [6.21, 7.13, 40.69], [-0.46, 0.97, 37.59], [6.21, 7.13, 36.27], [-0.45, 0.97, 34.56], [6.21, 7.14, 32.86], [3.65, 6.77, 31.52], [-2.0, 8.58, 46.74], [0.57, 8.94, 45.41], [-2.0, 8.58, 43.72], [0.57, 8.95, 42.02], [-2.0, 8.58, 40.69], [0.57, 8.94, 37.59], [-2.0, 8.58, 36.27], [0.55, 8.95, 34.56], [-2.0, 8.58, 32.84], [-4.57, 8.22, 31.52], [-4.05, 5.68, 46.74], [-1.48, 6.04, 45.41], [-4.05, 5.68, 43.72], [-1.48, 6.04, 42.02], [-4.05, 5.68, 40.69], [-1.49, 6.04, 37.59], [-4.05, 5.68, 36.27], [-1.48, 6.05, 34.55], [-4.05, 5.69, 32.84], [-6.61, 5.32, 31.49], [3.13, 9.31, 46.74], [-3.54, 3.14, 45.41], [3.13, 9.3, 43.72], [-3.53, 3.14, 42.02], [3.13, 9.31, 40.69], [-3.54, 3.14, 37.59], [3.13, 9.31, 36.27], [-3.54, 3.15, 34.56], [3.13, 9.31, 32.85], [0.56, 8.94, 31.53], [4.16, 4.23, 46.74], [-2.51, 11.12, 45.41], [4.16, 4.23, 43.72], [-2.51, 11.12, 42.02], [4.16, 4.23, 40.69], [-2.51, 11.12, 37.59], [4.16, 4.23, 36.27], [-2.51, 11.12, 34.55], [4.16, 4.23, 32.85], [1.59, 3.88, 31.52], [-7.12, 7.86, 46.74], [-4.56, 8.22, 45.41], [-7.12, 7.85, 43.72], [-4.56, 8.22, 42.02], [-7.13, 7.86, 40.69], [-4.56, 8.22, 37.59], [-7.13, 7.86, 36.27], [-4.56, 8.22, 34.55], [-7.12, 7.86, 32.85], [-0.46, 0.97, 31.52], [0.06, 11.48, 46.74], [-6.61, 5.32, 45.41], [0.06, 11.48, 43.72], [-6.61, 5.32, 42.02], [0.05, 11.48, 40.69], [-6.61, 5.32, 37.59], [0.05, 11.48, 36.27], [-6.61, 5.32, 34.55], [0.06, 11.48, 32.84], [-2.51, 11.13, 31.5]], "largest_force_eV_per_A": 0.03}, "notes_on_the_results": {"known_limit": "Against measurements of liquid metals on crystals with a gap, this method's works of separation did worse than predicting no change. They are those of ideal, clean faces, and can be many times the measured ones, above all on diamond, SiC and nitrides. Our DFT code often warns that a k-mesh, which is shifted off Γ, lacks the crystal's symmetry. For 107 bulk crystals with that warning, the HSE06 gaps were within 0.1 eV of VASP's. Its effect on the slabs is untested. ", "warnings": ["r²SCAN inverts InSb's bands, at least with spin–orbit coupling, so its shifts are those of its p and s levels at Γ, which were told apart once beforehand. Its edges are less sure for that.", "The Fermi level has reached r²SCAN's own conduction band, whose carriers hold it back, so the barriers are less sure. The edges are read just behind the relaxed atoms.", "A negative barrier's size isn't reliable, since the edges were corrected after the charge had settled, and the k-mesh misses the band's extremum. It means that there is little or no barrier, and that the other is about the gap."]}, "run_times": ["structure search with the learned potential PET-MAD and D3 (170 atoms): 155 s on 16 vCPUs (AMD EPYC).", "r²SCAN+rVV10 potentials and edges of a bulk crystal in our DFT code (2 atoms): 5 s on 16 vCPUs (AMD EPYC).", "HSE06 band edges of a bulk crystal in our DFT code (2 atoms): 6 s on 16 vCPUs (AMD EPYC).", "r²SCAN+rVV10 relaxation of a slab in our DFT code, 3 runs (80 to 170 atoms): 114 to 1,693 s each on 16 vCPUs (Intel Xeon).", "r²SCAN+rVV10 single point of a slab in our DFT code (170 atoms): 550 s on 60 vCPUs (AMD EPYC).", "r²SCAN+rVV10 single point of a slab in our DFT code, 2 runs (80 to 90 atoms): 271 to 453 s each on 16 vCPUs (Intel Xeon)."]}